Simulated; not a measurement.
{"property": "ideal shear strength", "host": "PtAl2", "host_structure": "fluorite-type", "load": "shear on (0 0 1) along [1 1 0]", "hydrostatic_pressure_GPa": 4, "series": ["The ideal strength of fluorite-type PtAl2 in shear on (0 0 1) along [1 1 0], by pressure"], "definition": "The crystal's (0 0 1) planes, whose normal is z, are sheared evenly towards [1 1 0], which is x, with its atoms and the other five stresses relaxed. The pressure, which is negative in tension, is applied first and kept. Strains are from that state, and stresses are beyond it. The ideal strength is the first peak of the true stress against the engineering strain, along a path that keeps the cell's periodicity and the symmetry that the load leaves. It is an upper bound for a crystal with no defects, and real ones usually fail far below it.", "method": "r²SCAN, PBEsol and RPBE each relaxed the crystal and followed its own path, in VASP 6.6.1 (a patched build), in a cell of 3 atoms with 2,744 k-points and Methfessel–Paxton smearing of 0.2 eV. All values are from plane waves to 600 eV and the PAW datasets Pt_sv_GW and Al. Stresses were corrected for the basis's Pulay stress. An optimiser of ours relaxed whatever the load's symmetry leaves free, until what was left should change the stress by about 1% or 0.02 GPa, though a point, even the peak, can be some 6% high where the crystal is about to give way. The highest point was then nudged, within that symmetry, and relaxed again more tightly. A fall of under 2% or 0.12 GPa isn't counted as a peak. The peak is the highest calculated point, so its strain can be off by half a step, and its stress can be about 2% low. The runs had no spin, and at the highest stress a start from parallel moments found no lower state. r²SCAN's path was tested near its highest stress, and further back if it was unstable there. The test took the phonons by finite displacements (Phonopy), at the 8 wavevectors of a supercell of 24 atoms with 192 k-points, and long waves in every direction from the elastic constants under that stress. It misses instabilities at other wavevectors, and any that has healed by that strain. Wavevectors are in the conventional cell's reciprocal vectors. There is no spin–orbit coupling, zero-point motion or temperature.", "known_errors": "Values of this sort haven't been checked against measurements. In a sample of cases, a finer k-mesh with less smearing moved most peaks by under 1%, but several metals' by up to 7%. Where a curve pauses, the mesh can also decide whether that pause counts as the first peak, and so change the value severalfold. Single points in a second code, our DFT code, on the same structures gave most peak stresses within 2%, and all over 1 GPa within 6%. A metal's first slope is less certain than its peak. ", "peak_stress_GPa": {"r2SCAN": 12.3, "PBEsol": 7.16, "RPBE": 7.4}, "agreement": "The methods span 5.14 GPa, or 57% of their mean size.", "strain_at_the_peak_percent": {"r2SCAN": 35.0, "PBEsol": 26.9, "RPBE": 31.5}, "how_the_path_ends": {"r2SCAN": "The stress falls steeply or the crystal gives way between the peak and a strain of 35.9%.", "PBEsol": "The stress passes through a smooth peak.", "RPBE": "The stress falls steeply or the crystal gives way between the peak and a strain of 32.4%."}, "earlier_instability": "In r²SCAN the path becomes unstable at about 9.5% strain and 4.56 GPa, which is 37% of its highest stress, by a soft phonon at q = (0.5, 0.5, -0.5). Beyond that the crystal would leave this path. It may fail there, or turn into a less symmetric form that carries more, which wasn't followed.", "unstrained_crystal": {"space_group": "Fm-3m (225)", "conventional_cell_to_which_the_indices_refer": {"r2SCAN": {"a_ang": 5.847}, "PBEsol": {"a_ang": 5.843}, "RPBE": {"a_ang": 5.917}}, "structure_r2SCAN": {"cell_ang": [[2.067, 2.067, 2.924], [2.067, -2.067, 2.924], [4.135, 0.0, 0.0]], "atoms_ang": ["Pt 0.000 0.000 0.000", "Al 2.067 0.000 1.462", "Al 6.202 0.000 4.386"]}}, "path_r2SCAN": {"columns": ["strain_percent", "stress_GPa", "enthalpy_meV_per_atom", "volume_change_percent", "strain_along_z_percent", "the_Al–Al_bond_that_stretches_most_ang"], "rows": ["0.0 | 0.0 | 0.0 | 0.0 | 0.0 | 2.924", "1.4 | 0.72 | 0.5 | 0.0 | 0.0 | 2.941", "3.5 | 1.7 | 3.2 | 0.0 | -0.1 | 2.97", "7.0 | 3.47 | 12.5 | -0.1 | -0.5 | 3.021", "10.5 | 5.0 | 28.1 | -0.2 | -1.4 | 3.082", "14.0 | 6.26 | 48.4 | -0.4 | -2.6 | 3.149", "17.5 | 7.11 | 72.5 | -0.7 | -4.2 | 3.225", "21.0 | 7.89 | 99.3 | -1.2 | -6.0 | 3.3", "24.5 | 8.83 | 129.7 | -1.7 | -7.9 | 3.374", "28.0 | 9.72 | 163.0 | -2.5 | -9.9 | 3.45", "31.5 | 10.7 | 199.5 | -3.5 | -12.0 | 3.527", "35.0 | 12.3 | 243.1 | -4.8 | -14.7 | 3.613"]}, "tests_of_stability_r2SCAN": {"columns": ["strain_percent", "lowest_phonon", "stiffness_of_the_softest_long_wave_GPa"], "rows": ["7.0 | 1.24 THz at q = (0.5, 0.5, -0.5) | 18.5", "10.5 | 0.79i THz at q = (0.5, 0.5, -0.5) | 1.2", "14.0 | 1.54i THz at q = (0.5, 0.5, -0.5) | -4.0", "21.0 | 2.34i THz at q = (0.5, 0.5, -0.5) | -24.1", "35.0 | 3.00i THz at q = (0.5, -0.5, 0.5) | -22.2"]}, "path_PBEsol_strain_percent_and_stress_GPa": "0.0 0.0; 1.4 0.68; 3.5 1.59; 7.0 3.21; 10.5 4.59; 14.0 5.69; 17.5 6.28; 21.0 6.66; 24.5 6.97; 26.9 7.16; 28.0 7.13; 29.8 6.85", "path_RPBE_strain_percent_and_stress_GPa": "0.0 0.0; 1.4 0.63; 3.5 1.48; 7.0 3.0; 10.5 4.31; 14.0 5.4; 17.5 6.02; 21.0 6.41; 24.5 6.92; 28.0 7.39; 29.8 7.35; 31.5 7.4; 32.4 6.43", "at_the_highest_stress_r2SCAN": {"space_group": "C2/m (12)", "stresses_xx_yy_zz_yz_xz_xy_GPa_tension_positive": [-0.01, 0.0, 0.01, 0.0, 12.3, 0.0], "bonds_in_the_cell_with_their_lengths_unstrained_and_here_ang": ["2 Al–Al: 2.92 to 3.61", "2 Pt–Al: 2.53 to 2.76", "4 Pt–Al: 2.53 to 2.57", "2 Pt–Al: 2.53 to 2.47", "1 Al–Al: 2.92 to 2.80", "1 Al–Al: 2.92 to 2.79", "2 Al–Al: 2.92 to 2.66"], "structure": {"cell_ang": [[3.237, 2.153, 2.495], [3.237, -2.153, 2.495], [4.428, 0.0, 0.0]], "atoms_ang": ["Pt 0.000 0.000 0.000", "Al 2.389 0.000 1.388", "Al 8.514 0.000 3.602"]}}, "run_times": ["r²SCAN relaxation of the crystal, in VASP, 2 runs (3 atoms): 113 to 270 s each on 16 vCPUs (AMD EPYC, Intel Xeon).", "r²SCAN relaxations along the path, in VASP, 4 runs (3 atoms): 1,318 to 1,714 s each on 16 vCPUs (AMD EPYC, Intel Xeon).", "r²SCAN single point at the peak, and a trial of moments, in VASP (3 atoms): 515 s on 16 vCPUs (AMD EPYC).", "r²SCAN phonons and stiffness of the unstrained crystal, in VASP (24 atoms): 1,418 s on 32 vCPUs (AMD EPYC).", "r²SCAN phonons and stiffness of the strained crystal, in VASP, 5 runs (24 atoms): 4,258 to 5,413 s each on 32 vCPUs (AMD EPYC, Intel Xeon).", "PBEsol relaxation of the crystal, in VASP (3 atoms): 39 s on 16 vCPUs (Intel Xeon).", "PBEsol relaxations along the path, in VASP (3 atoms): 1,214 s on 16 vCPUs (Intel Xeon).", "RPBE relaxation of the crystal, in VASP (3 atoms): 36 s on 16 vCPUs (AMD EPYC).", "RPBE relaxations along the path, in VASP, 2 runs (3 atoms): 602 to 1,322 s each on 16 vCPUs (AMD EPYC)."]}